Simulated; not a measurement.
{"material": "amorphous Si₉₁Ti₉ oxynitride with 18% N", "family": "silicate, aluminate and oxynitride glasses", "design": {"Al": 0, "Mg": 0, "Sr": 0, "La": 0, "Y": 0, "Sc": 0, "Ta": 0, "Ti": 9, "nitrogen": 18}, "nominal_atomic_percent": {"Si": 32.1, "Ti": 3.17, "O": 53.07, "N": 11.65}, "method": "One small cell of this glass, which a learned potential quenched from the melt. r²SCAN in the DFT code relaxed the atoms without spin, in a cell whose volume the potential had set, and HSE06 was run on the result. A gap lies between a cell's highest filled and lowest empty levels at Γ, so tail and defect states count. The formation energy is from the elements' crystals and O₂ and N₂ molecules, with no correction. The quench is many orders of magnitude faster than any real melt's, and the glass has no hydrogen or pores, so a deposited film may be denser or lighter. This composition may crystallise, unmix or lose nitrogen when it is really melted.", "check_against_measurements": "None of these values has been checked against measurements.", "atoms_in_the_cell": {"N": 8, "O": 42, "Si": 24, "Ti": 3}, "shows_crystalline_order": false, "formation_energy_ev_per_atom": -2.574, "r2scan_gap_ev": 2.72, "hse06_gap_ev": 3.88, "relaxation": {"converged": true, "steps": 5, "energy_change_ev": -0.069, "largest_force_left_ev_per_angstrom": 0.045}, "structure_from_the_learned_potential": {"cubic_cell_side_angstrom": 10.254, "positions_angstrom": {"N": [[3.972, 6.879, 6.532], [2.551, 2.343, 6.747], [9.382, 1.343, 3.299], [6.086, 8.903, 7.044], [4.601, 4.32, 7.66], [9.747, 6.242, 3.615], [9.709, 3.945, 3.05], [10.088, 8.949, 3.74]], "O": [[0.711, 8.1, 1.106], [3.5, 3.674, 1.073], [9.483, 10.191, 1.223], [2.018, 5.104, 2.782], [8.712, 4.491, 5.727], [1.472, 7.675, 7.381], [1.289, 2.624, 4.432], [6.912, 7.028, 9.072], [8.256, 0.121, 5.477], [4.298, 7.911, 9.289], [7.585, 5.033, 0.496], [1.11, 2.482, 1.68], [6.614, 6.301, 6.746], [5.011, 1.17, 5.871], [8.639, 2.494, 0.67], [9.743, 7.133, 6.005], [8.768, 3.949, 8.592], [6.978, 0.948, 1.839], [1.762, 7.139, 4.879], [4.26, 0.989, 2.393], [8.625, 8.311, 7.703], [1.787, 10.105, 2.33], [7.061, 2.875, 7.027], [4.747, 1.781, 8.249], [3.292, 9.98, 7.247], [2.144, 3.623, 9.006], [6.456, 3.129, 9.522], [3.411, 6.332, 0.96], [8.526, 7.386, 0.821], [0.582, 0.508, 5.593], [0.243, 5.557, 0.96], [5.879, 7.125, 1.103], [7.246, 4.954, 3.623], [3.92, 8.895, 1.382], [6.04, 10.127, 3.936], [2.888, 0.889, 0.189], [4.737, 4.994, 2.81], [9.989, 2.598, 6.766], [5.236, 4.687, 5.223], [2.061, 5.077, 6.758], [10.125, 6.814, 9.023], [5.901, 2.661, 3.542]], "Si": [[9.601, 0.15, 4.556], [3.837, 1.23, 6.992], [1.05, 2.039, 5.942], [5.13, 5.589, 6.551], [0.356, 9.345, 2.097], [10.036, 6.988, 0.373], [0.173, 7.445, 4.549], [0.412, 5.259, 2.545], [4.384, 7.568, 0.62], [7.119, 7.642, 7.598], [0.335, 2.545, 3.12], [8.628, 3.481, 7.012], [8.777, 4.883, 4.129], [2.862, 3.876, 7.562], [2.298, 6.655, 6.349], [5.745, 3.062, 8.076], [10.077, 7.527, 7.56], [5.786, 4.276, 3.779], [8.574, 1.209, 1.725], [5.775, 1.14, 2.931], [7.199, 6.608, 0.332], [7.927, 3.636, 9.988], [3.409, 5.039, 1.929], [3.214, 0.067, 1.566]], "Ti": [[6.432, 0.003, 5.693], [4.285, 8.474, 7.582], [2.293, 2.626, 0.293]]}}, "structure_relaxed_by_dft": {"cubic_cell_side_angstrom": 10.254, "positions_angstrom": {"N": [[3.967, 6.885, 6.532], [2.558, 2.327, 6.735], [9.378, 1.333, 3.296], [6.052, 8.867, 7.05], [4.596, 4.319, 7.645], [9.766, 6.245, 3.617], [9.717, 3.948, 3.056], [10.089, 8.962, 3.728]], "O": [[0.698, 8.099, 1.114], [3.505, 3.672, 1.063], [9.471, 10.199, 1.196], [2.039, 5.101, 2.784], [8.754, 4.521, 5.755], [1.466, 7.68, 7.366], [1.274, 2.616, 4.444], [6.876, 6.95, 9.062], [8.238, 0.089, 5.473], [4.305, 7.938, 9.307], [7.595, 5.03, 0.526], [1.114, 2.5, 1.69], [6.613, 6.281, 6.73], [5.062, 1.184, 5.879], [8.621, 2.492, 0.679], [9.72, 7.194, 5.993], [8.774, 3.968, 8.613], [6.966, 0.931, 1.854], [1.757, 7.128, 4.865], [4.247, 1.001, 2.409], [8.602, 8.278, 7.736], [1.779, 10.112, 2.298], [7.071, 2.918, 7.037], [4.749, 1.787, 8.249], [3.324, 9.983, 7.222], [2.144, 3.606, 8.991], [6.446, 3.152, 9.53], [3.424, 6.343, 0.962], [8.526, 7.391, 0.798], [0.564, 0.494, 5.601], [0.248, 5.558, 0.962], [5.893, 7.14, 1.117], [7.261, 4.937, 3.644], [3.932, 8.907, 1.399], [6.014, 10.102, 3.931], [2.91, 0.923, 0.196], [4.78, 4.998, 2.769], [9.982, 2.59, 6.774], [5.2, 4.679, 5.204], [2.057, 5.073, 6.743], [10.149, 6.812, 9.018], [5.91, 2.65, 3.549]], "Si": [[9.588, 0.146, 4.557], [3.863, 1.233, 6.983], [1.039, 2.024, 5.945], [5.124, 5.59, 6.533], [0.343, 9.362, 2.084], [10.035, 6.985, 0.367], [0.171, 7.463, 4.542], [0.429, 5.252, 2.547], [4.401, 7.581, 0.626], [7.101, 7.612, 7.612], [0.328, 2.541, 3.127], [8.641, 3.497, 7.034], [8.796, 4.892, 4.15], [2.861, 3.875, 7.555], [2.296, 6.656, 6.336], [5.747, 3.068, 8.077], [10.069, 7.531, 7.557], [5.797, 4.266, 3.776], [8.56, 1.204, 1.727], [5.763, 1.135, 2.941], [7.199, 6.6, 0.339], [7.917, 3.646, 9.996], [3.423, 5.044, 1.921], [3.214, 0.08, 1.562]], "Ti": [[6.417, 10.219, 5.676], [4.269, 8.475, 7.59], [2.293, 2.64, 0.296]]}}, "run_times": ["a learned potential's quench at 7 K/ps in LAMMPS, 4 melts to a run, 4 runs (397 to 405 atoms): 3,487 to 3,908 s each on 4 vCPUs (AMD EPYC).", "a learned potential's quench of 6 small cells in LAMMPS (82 atoms): 182 s on 4 vCPUs (Intel Xeon).", "r²SCAN relaxation, 6 runs (77 to 82 atoms): 18 to 75 s each on 16 vCPUs (AMD EPYC, Intel Xeon).", "r²SCAN single point, 6 runs (77 to 82 atoms): 5 to 18 s each on 16 vCPUs (AMD EPYC, Intel Xeon).", "HSE06 single point, 6 runs (77 to 82 atoms): 13 to 32 s each on 16 vCPUs (AMD EPYC, Intel Xeon)."]}